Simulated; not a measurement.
{"material": "amorphous Si₉₂Al₈ oxynitride with 33% N", "family": "silicate, aluminate and oxynitride glasses", "design": {"Al": 8, "Mg": 0, "Sr": 0, "La": 0, "Y": 0, "Sc": 0, "Ta": 0, "Ti": 0, "nitrogen": 33}, "nominal_atomic_percent": {"Si": 34.3, "Al": 2.98, "O": 42.02, "N": 20.7}, "method": "One small cell of this glass, which a learned potential quenched from the melt. r²SCAN in the DFT code relaxed the atoms without spin, in a cell whose volume the potential had set, and HSE06 was run on the result. A gap lies between a cell's highest filled and lowest empty levels at Γ, so tail and defect states count. The formation energy is from the elements' crystals and O₂ and N₂ molecules, with no correction. The quench is many orders of magnitude faster than any real melt's, and the glass has no hydrogen or pores, so a deposited film may be denser or lighter. This composition may crystallise, unmix or lose nitrogen when it is really melted.", "check_against_measurements": "None of these values has been checked against measurements.", "atoms_in_the_cell": {"Al": 2, "N": 16, "O": 33, "Si": 27}, "shows_crystalline_order": false, "formation_energy_ev_per_atom": -2.21, "r2scan_gap_ev": 4.119, "hse06_gap_ev": 5.09, "relaxation": {"converged": true, "steps": 6, "energy_change_ev": -0.104, "largest_force_left_ev_per_angstrom": 0.055}, "structure_from_the_learned_potential": {"cubic_cell_side_angstrom": 10.018, "positions_angstrom": {"Al": [[4.56, 3.857, 0.838], [0.29, 3.767, 9.012]], "N": [[6.438, 7.567, 4.905], [4.502, 2.217, 6.827], [8.121, 6.103, 6.681], [3.501, 4.806, 6.52], [6.244, 3.926, 6.736], [3.5, 6.316, 4.174], [2.8, 7.501, 6.785], [10.015, 8.208, 7.012], [9.69, 2.157, 9.82], [2.105, 0.366, 6.436], [9.139, 7.201, 4.318], [8.372, 5.081, 2.644], [3.099, 0.697, 3.691], [3.12, 4.76, 1.497], [4.494, 3.58, 9.058], [8.831, 3.563, 7.858]], "O": [[1.81, 1.848, 1.491], [0.979, 5.949, 5.828], [8.653, 2.294, 3.054], [9.688, 7.225, 1.645], [1.071, 5.573, 3.204], [7.367, 6.56, 0.554], [6.21, 4.262, 1.063], [5.704, 1.031, 3.822], [3.627, 8.171, 9.318], [7.544, 8.387, 2.297], [7.37, 8.557, 7.291], [2.339, 7.029, 1.438], [4.578, 9.767, 5.844], [3.806, 0.444, 8.488], [1.828, 3.473, 8.251], [4.432, 2.393, 2.024], [9.763, 0.278, 1.859], [8.683, 8.645, 9.608], [4.691, 8.612, 3.36], [3.14, 5.833, 8.911], [6.538, 3.502, 3.51], [0.516, 1.184, 4.266], [5.755, 6.226, 2.667], [1.474, 8.731, 4.781], [0.79, 5.225, 9.896], [4.292, 3.341, 4.42], [8.555, 3.919, 5.161], [6.83, 1.987, 8.736], [8.839, 0.593, 7.829], [8.306, 9.828, 4.166], [1.475, 9.933, 9.8], [3.729, 0.098, 1.089], [5.364, 6.923, 7.495]], "Si": [[2.225, 5.738, 0.389], [1.785, 0.333, 4.716], [1.575, 8.687, 6.454], [8.34, 7.809, 0.955], [3.726, 0.722, 6.897], [5.093, 7.112, 3.852], [8.503, 2.02, 8.566], [3.21, 4.226, 8.134], [5.645, 2.848, 8.03], [9.625, 6.247, 2.956], [8.773, 8.997, 7.984], [9.577, 6.813, 5.966], [8.132, 3.696, 3.62], [5.298, 2.535, 3.46], [0.601, 1.046, 0.666], [3.095, 9.66, 9.694], [6.755, 7.226, 6.602], [3.171, 1.238, 2.073], [6.919, 5.514, 1.735], [4.683, 3.686, 5.952], [2.641, 6.106, 5.73], [9.263, 0.838, 3.323], [7.834, 8.266, 3.93], [2.608, 5.908, 2.701], [7.939, 4.358, 6.643], [4.562, 9.951, 4.223], [3.858, 7.197, 8.068]]}}, "structure_relaxed_by_dft": {"cubic_cell_side_angstrom": 10.018, "positions_angstrom": {"Al": [[4.562, 3.874, 0.831], [0.293, 3.776, 9.014]], "N": [[6.444, 7.546, 4.915], [4.478, 2.243, 6.835], [8.128, 6.09, 6.684], [3.504, 4.819, 6.527], [6.254, 3.919, 6.719], [3.488, 6.328, 4.162], [2.816, 7.521, 6.768], [10.016, 8.209, 7.008], [9.686, 2.166, 9.827], [2.085, 0.379, 6.429], [9.156, 7.196, 4.319], [8.361, 5.082, 2.644], [3.113, 0.704, 3.706], [3.131, 4.784, 1.478], [4.517, 3.588, 9.055], [8.846, 3.552, 7.84]], "O": [[1.81, 1.856, 1.499], [0.984, 5.945, 5.828], [8.632, 2.286, 3.03], [9.687, 7.197, 1.636], [1.07, 5.54, 3.187], [7.374, 6.53, 0.535], [6.217, 4.249, 1.072], [5.71, 1.046, 3.853], [3.604, 8.165, 9.319], [7.547, 8.331, 2.3], [7.367, 8.556, 7.292], [2.294, 7.028, 1.451], [4.564, 9.794, 5.868], [3.808, 0.444, 8.485], [1.849, 3.467, 8.285], [4.432, 2.398, 2.035], [9.773, 0.272, 1.859], [8.674, 8.624, 9.609], [4.697, 8.619, 3.384], [3.138, 5.827, 8.908], [6.521, 3.527, 3.549], [0.512, 1.177, 4.244], [5.743, 6.239, 2.648], [1.474, 8.729, 4.772], [0.784, 5.243, 9.897], [4.268, 3.366, 4.416], [8.554, 3.916, 5.15], [6.842, 1.988, 8.726], [8.857, 0.581, 7.844], [8.311, 9.813, 4.154], [1.487, 9.954, 9.8], [3.739, 0.111, 1.08], [5.37, 6.908, 7.513]], "Si": [[2.21, 5.758, 0.386], [1.774, 0.332, 4.706], [1.571, 8.704, 6.444], [8.344, 7.77, 0.941], [3.691, 0.757, 6.908], [5.102, 7.11, 3.846], [8.518, 2.025, 8.564], [3.222, 4.217, 8.141], [5.658, 2.846, 8.024], [9.634, 6.233, 2.95], [8.771, 8.995, 7.986], [9.58, 6.812, 5.968], [8.125, 3.696, 3.617], [5.293, 2.553, 3.469], [0.597, 1.062, 0.668], [3.096, 9.663, 9.691], [6.761, 7.211, 6.622], [3.169, 1.242, 2.084], [6.919, 5.508, 1.729], [4.684, 3.687, 5.946], [2.644, 6.11, 5.728], [9.254, 0.834, 3.309], [7.839, 8.249, 3.926], [2.602, 5.909, 2.696], [7.946, 4.348, 6.634], [4.58, 9.959, 4.258], [3.853, 7.182, 8.064]]}}, "run_times": ["a learned potential's quench at 7 K/ps in LAMMPS, 4 melts to a run, 4 runs (397 to 400 atoms): 4,204 to 4,973 s each on 4 vCPUs (AMD EPYC).", "a learned potential's quench of 6 small cells in LAMMPS (78 atoms): 203 s on 4 vCPUs (AMD EPYC).", "r²SCAN relaxation, 6 runs (78 to 80 atoms): 21 to 48 s each on 16 vCPUs (Intel Xeon).", "r²SCAN single point, 6 runs (78 to 80 atoms): 9 to 20 s each on 16 vCPUs (Intel Xeon).", "HSE06 single point, 6 runs (78 to 80 atoms): 22 to 32 s each on 16 vCPUs (Intel Xeon)."]}